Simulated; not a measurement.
{"property": "segregation of a dopant, solute or vacancy to a planar fault", "host": "SiC", "host_structure": "zinc-blende", "fault": "intrinsic stacking fault on (1 1 1)", "guest": "Al on a site of Si, at a charge of −1", "series": ["Guests on sites of Si at the intrinsic stacking fault on (1 1 1) in zinc-blende SiC"], "definition": "A segregation energy is that of the cell with the guest at a site, less that with it at the reference, 12.9 Å from the fault's middle. A negative one means that the fault binds the guest. The cell has a uniform background of opposite charge, and no free carriers. The record is for this charge alone, which needn't be the stable one. The fault is polar: in r²SCAN an electron's potential energy steps by +0.244 eV across it, as the height rises towards the cation face. So a negative guest lies 0.244 eV higher anywhere above the fault, until free carriers screen the step. Its energies are shifted to count from the crystal on the other side, with the repeated cell's own field taken out. Every method takes r²SCAN's step, so they agree more than they otherwise would. ", "method": "r²SCAN in VASP 6.6.1, with plane waves and PAW, in a fixed periodic cell of 264 sites, in which the faults lie 28 Å apart and the guest 10.7 Å from its images. The learned potential PET-MAD, which knows no charge, relaxed 24 starts, with the guest or its neighbours pushed off each site. r²SCAN relaxed every atom, from each ideal site, shaken and without symmetry. It took the PAW files C, Si and Al, and our own optimiser moved the atoms. Any Bader charges are critic2's, on VASP's grid, and any moments are within the PAW spheres. The plane waves had a cutoff of 500 eV, with Gaussian smearing of 0.01 eV, and energies are taken to zero width. The k-mesh was 2×2×1, shifted off Γ. Each final structure was run with and without spin, unless it had closed shells and a gap of over 0.4 eV, and the lower state kept. HSE06 and PBEsol repeated the main sites as single points on r²SCAN's structures, at 500 and 500 eV. The structures were scaled by 1.001 for PBEsol, which brings the pure host to that functional's own volume. HSE06 began from r²SCAN's spin, at the one k-point (¼, ¼, ¼) and with a coarser grid for the orbitals, and its energies add r²SCAN's change from those to its own mesh and grid. There is no spin–orbit coupling, and no vibration or temperature. Neighbours are listed out to 2.30 Å, or to 1.22 times the nearest one's distance if that is more. The clean fault's and the perfect crystal's values are from smaller cells, with their own meshes and cutoffs. VASP's warning BRMIX is harmless where it comes from starting a charged cell with neutral atoms' densities.", "known_errors": "No segregation energy has been checked against a measurement. Wider or longer cells moved ten guests' energies by 0.003 eV (3%) on average, and at most by 0.019. A search with about three times the starts, and harder shakes, changed one of 32 cases drawn at random by over 0.01 eV: an interstitial H, by 0.08. None of those guests had a lone pair. Any checks and tests that are quoted were made in another program, our DFT code, on like cells. On 33 cases in semiconductors, the two programs' segregation energies differed on average by 0.005 eV (2%) in r²SCAN and 0.004 (2%) in HSE06, and at most by 0.04 of 1.5 eV.", "segregation_energy_on_the_site_nearest_the_fault's_middle_eV": {"r2SCAN": 0.04, "HSE06": 0.038, "PBEsol": 0.043}, "agreement": "The methods agree on the sign. They span 0.005, or 12% of their mean size.", "lowest_site_near_the_fault": {"height_ang": -2.21, "segregation_energy_eV": {"r2SCAN": -0.029, "HSE06": -0.035, "PBEsol": -0.03}}, "sites": [{"height_ang": 0.32, "segregation_energy_eV": {"r2SCAN": 0.04, "HSE06": 0.038, "PBEsol": 0.043}, "r2SCAN": {"without_the_guest": {"stacking": "hexagonal", "neighbours_ang": "3 C at 1.886, 1 C at 1.891"}, "neighbours_ang": "3 C at 1.976, 1 C at 1.982", "move_off_the_site_ang": 0.01, "bader_charge_e": 2.3, "gap_on_a_mesh_that_misses_the_band_edges_eV": 1.78}}, {"height_ang": -2.21, "segregation_energy_eV": {"r2SCAN": -0.029, "HSE06": -0.035, "PBEsol": -0.03}, "r2SCAN": {"without_the_guest": {"stacking": "hexagonal", "neighbours_ang": "4 C at 1.888"}, "neighbours_ang": "3 C at 1.973, 1 C at 1.979", "move_off_the_site_ang": 0.0, "bader_charge_e": 2.3, "gap_on_a_mesh_that_misses_the_band_edges_eV": 1.87}}, {"height_ang": 2.83, "segregation_energy_eV": {"r2SCAN": 0.178}, "r2SCAN": {"without_the_guest": {"stacking": "cubic", "neighbours_ang": "4 C at 1.885"}, "neighbours_ang": "3 C at 1.974, 1 C at 1.980", "move_off_the_site_ang": 0.01, "bader_charge_e": 2.3, "gap_on_a_mesh_that_misses_the_band_edges_eV": 1.74}}, {"height_ang": -4.73, "segregation_energy_eV": {"r2SCAN": -0.013}, "r2SCAN": {"without_the_guest": {"stacking": "cubic", "neighbours_ang": "4 C at 1.885"}, "neighbours_ang": "3 C at 1.971, 1 C at 1.977", "move_off_the_site_ang": 0.0, "bader_charge_e": 2.3, "gap_on_a_mesh_that_misses_the_band_edges_eV": 1.96}}, {"height_ang": -12.27, "segregation_energy_eV": {"r2SCAN": -0.001}, "r2SCAN": {"without_the_guest": {"stacking": "cubic", "neighbours_ang": "4 C at 1.885"}, "neighbours_ang": "3 C at 1.972, 1 C at 1.978", "move_off_the_site_ang": 0.0, "bader_charge_e": 2.3, "gap_on_a_mesh_that_misses_the_band_edges_eV": 2.04}}, {"height_ang": 12.89, "role": "the reference", "stands_at_eV": 0.244, "r2SCAN": {"without_the_guest": {"stacking": "cubic", "neighbours_ang": "4 C at 1.885"}, "neighbours_ang": "3 C at 1.972, 1 C at 1.978", "move_off_the_site_ang": 0.0, "bader_charge_e": 2.3, "gap_on_a_mesh_that_misses_the_band_edges_eV": 1.97}}], "clean_fault_r2SCAN": {"energy_mJ_per_m2": 17.3, "expansion_along_the_normal_ang": 0.017, "volume_for_each_site_ang3": 10.32}, "perfect_crystal_r2SCAN": {"space_group": "F-43m (216)", "unstrained_cell_to_which_the_indices_refer": {"a_ang": 4.354, "b_ang": 4.354, "c_ang": 4.354, "alpha": 90.0, "beta": 90.0, "gamma": 90.0}, "bulk_modulus_at_fixed_shape_and_sites_GPa": 228, "unstrained_gap_on_its_own_denser_mesh_eV": 1.73}, "structures_r2SCAN": {"about": "The atoms are those nearest the guest, in Å from it, with z along the fault's normal.", "cell_ang": [[9.236, -5.333, 0.0], [0.0, 10.665, 0.0], [0.0, 0.0, 27.668]], "at_a_height_of_0.32_ang": ["Al 0.000 0.000 0.000", "C -1.615 -0.932 -0.654", "C 0.000 1.864 -0.654", "C 1.615 -0.932 -0.654", "C 0.001 0.000 1.982", "Si -1.549 -0.894 -2.502", "Si 0.000 1.789 -2.502", "Si 1.549 -0.894 -2.502", "Si -1.552 -2.659 -0.005", "Si 1.552 -2.658 -0.005", "Si -3.078 -0.015 -0.005", "Si -1.526 2.673 -0.005", "Si 1.526 2.673 -0.005", "Si 3.078 -0.015 -0.005", "Si -1.527 -0.882 2.527", "Si 0.001 1.764 2.527", "Si 1.529 -0.882 2.527", "C 0.000 0.000 -3.140"], "at_the_reference": ["Al 0.000 0.000 0.000", "C 1.611 0.929 -0.657", "C 0.001 -1.859 -0.656", "C -1.610 0.929 -0.657", "C 0.000 -0.001 1.978", "Si 0.001 -1.791 -2.502", "Si -1.549 0.895 -2.502", "Si 1.551 0.894 -2.502", "Si 1.552 2.657 -0.010", "Si -1.528 -0.883 2.521", "Si -1.525 -2.673 -0.010", "Si -3.077 0.014 -0.010", "Si 0.000 1.764 2.521", "Si -1.551 2.658 -0.010", "Si 3.078 0.014 -0.010", "Si 1.528 -0.883 2.521", "Si 1.527 -2.673 -0.010"]}, "run_times": ["r²SCAN relaxation of the perfect crystal, in VASP (2 atoms): 102 s on 16 vCPUs (AMD EPYC).", "r²SCAN relaxation of a fault, with single points of it and of the perfect crystal, in VASP, 2 runs (22 to 40 atoms): 481 to 1,114 s each on 32 vCPUs (AMD EPYC).", "a search of a guest's sites and forms on the learned potential PET-MAD (264 atoms): 206 s on 16 vCPUs (AMD EPYC).", "r²SCAN runs of the wide cell without a guest, in VASP, 2 runs (264 atoms): 922 to 3,918 s each on 32 vCPUs (AMD EPYC, Intel Xeon).", "r²SCAN relaxation and single point of a guest at one site, in VASP, 6 runs (264 atoms): 2,735 to 4,499 s each on 32 vCPUs (AMD EPYC, Intel Xeon).", "HSE06 single points on r²SCAN's structures, in VASP, 3 runs (264 atoms): 2,045 to 3,342 s each on 32 vCPUs (Intel Xeon).", "PBEsol search for the perfect crystal's volume, in VASP (2 atoms): 15 s on 16 vCPUs (AMD EPYC).", "PBEsol single points on r²SCAN's structures, in VASP, 3 runs (264 atoms): 354 to 472 s each on 32 vCPUs (AMD EPYC, Intel Xeon)."]}